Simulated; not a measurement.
{"material": "Pnnm FeP₂(010) on P-3m1 GeSb₄Te₇(0001)", "family": "junctions of semiconductors and insulators", "design": {"substrate": "GeSb4Te7", "film": "FeP2", "fit": 1}, "method": "Our DFT code. r²SCAN+rVV10 with PAW at 480 eV and a dipole correction, on two stoichiometric slabs that meet at one interface, in vacuum. A metal's slab is about 12 Å thick, and another's about 18 to 22 Å, or less in the densest crystals. The learned potential PET-MAD, with D3, thins the strained film, relaxes each slab's far face, and searches the placings of a few stored endings. It moves a magnetic metal, and some other magnets, only as a whole, and those thin as a usual metal does. For up to three pairs of endings, DFT then relaxes up to 6 Å on each side of the interface, with the rest of the film rigid, and the same atoms of each slab alone. The values are those of the pair with the highest work of separation less the cost of its two cuts, which is the potential's less what the bare slabs gain in DFT. Band edges are the unstrained bulk crystals' in HSE06, plus spin–orbit shifts from r²SCAN in VASP where an element is as heavy as Cu (in a magnet, only with Se, Br, Te or I). They are lined up by the atoms' potentials in each slab's middle, and followed to the interface along any field there. Where a metal's carriers enter r²SCAN's own bands, they are read just behind the relaxed atoms. The crystals were relaxed once beforehand in VASP's r²SCAN+rVV10, and PET-MAD ranked their faces.", "check_against_measurements": {"summary": "The valence offsets were compared with published measurements on 103 pairs, whatever face was measured, and the conduction offsets on 40, many of them derived from measured gaps. They were 0.91 and 0.93 eV off (root mean square). Half of the valence offsets were within 0.38 eV, but 19 missed by over 1 eV, and the worst by 3.9 eV. Sorted afterwards, those with a face that is said to be made neutral by a partly filled plane, or with a warning of a field, did no better than predicting no change, and those with a gap of over 6 eV were about 1.2 eV off. The work and the dipole are unchecked. About a fifth of the library was added after this comparison: most of its magnets, ordered alloys and semimetals, every crystal of over 24 atoms, and those with Pr, Nd or a noble gas.", "properties": {"valence offset": {"bar": "missed, with a mean error in a change of 0.92 eV, against a bar of 0.35 and 1.76 for predicting no change", "least_change_taken_as_resolved": "0.95 eV"}, "conduction offset": {"bar": "missed, with a mean error in a change of 0.70 eV, against a bar of 0.35 and 1.42 for predicting no change", "least_change_taken_as_resolved": "0.95 eV"}}}, "no_result": "The band edges of bulk GeSb₄Te₇ couldn't be calculated, so no DFT was run on the interface. The electrons did not reach self-consistency.", "run_times": ["structure search with the learned potential PET-MAD and D3 (240 atoms): 185 s on 16 vCPUs (AMD EPYC).", "r²SCAN+rVV10 potentials and edges of a bulk crystal in our DFT code, 2 runs (6 to 12 atoms): 7 to 17 s each on 16 vCPUs (AMD EPYC).", "HSE06 band edges of a bulk crystal in our DFT code, 2 runs (6 to 12 atoms): 6 to 36 s each on 16 vCPUs (AMD EPYC).", "a step, with no result: 393 s on 16 vCPUs (AMD EPYC)."]}